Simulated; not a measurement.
{"formula": "LiAlP2Se6", "space_group": "C2", "property": "effective masses", "method": {"name": "r²SCAN+rVV10 without spin–orbit coupling or phonons, as the bare bands' conductivity masses, averaged over each edge's carriers at 300 K", "program": "The DFT code and BoltzTraP2 26.3.1", "known_error": "In our tests against HSE06 with spin–orbit coupling, r²SCAN's mean masses were 8% off for the electrons of 12 semiconductors and 13% off for the holes of nine, which were mostly too light."}, "notes": ["The layers lie in the ab plane.", "A carrier's mass is the harmonic mean over directions.", "The distance to the next band is the least at one k-point, among the states within 0.1 eV of the edge.", "Coordinates of k are in the reciprocal axes of the conventional cell.", "The remaining notes are on the crystal's structure and ground state.", "The gap in r²SCAN+rVV10 is typically 20 to 30% too narrow, by our tests."], "values": {"electron_mass_mₑ": 0.94, "electron_masses_by_direction_mₑ": {"at 8° from a": 0.58, "along b": 0.81, "at 8° from the normal to the ab plane": 4.8}, "electron_mass_within_layers_mₑ": 0.68, "electron_density_of_states_mass_mₑ": 2.6, "effective_density_of_conduction_states_at_300_K_per_cm3": 1e+20, "conduction_bottom_at": "near k = (0.33, 1, −0.45)", "distance_to_the_next_conduction_band_eV": 0.08, "hole_mass_mₑ": 1.3, "hole_masses_by_direction_mₑ": {"along b": 0.77, "at 5° from the normal to the bc plane": 1.3, "at 5° from c": 3.8}, "hole_mass_within_layers_mₑ": 0.98, "hole_density_of_states_mass_mₑ": 3.2, "effective_density_of_valence_states_at_300_K_per_cm3": 1.4e+20, "valence_top_at": "near k = (0.33, 1, −0.45)", "distance_to_the_next_valence_band_eV": 0.14}, "structure": {"cell": {"a": 6.278, "b": 10.882, "c": 7.049, "beta": 106.73}, "sites": [["Li", "2a", 0, 0, 0], ["Al", "2a", 0, 0.6659, 0], ["P", "4c", 0.053, 0.3329, 0.1631], ["Se", "4c", 0.2301, 0.5078, 0.249], ["Se", "4c", 0.2327, 0.6702, 0.7534], ["Se", "4c", 0.2424, 0.8205, 0.2474]], "relaxed_in": "r²SCAN+rVV10", "starting_structure": "a guess, made by putting other elements into another crystal's structure, and relaxing or resizing it with learned potentials"}, "ground_state": {"method": "r²SCAN+rVV10", "program": "dft", "energy_above_hull_meV_per_atom": 0, "magnetic_order": "none"}, "run_times": {"this_property": ["r²SCAN+rVV10 single point with band energies, 5 runs (10 atoms, 45 k-points): from 8 s (bands at 75 k-points) to 25 s (bands at 320 k-points) on 16 vCPUs (AMD EPYC), summing to 95 s.", "r²SCAN+rVV10 single point with band energies, 2 runs (10 atoms, 45 k-points): 10 s (bands at 2 k-points) and 12 s (bands at 22 k-points) on 4 vCPUs.", "BoltzTraP2, band interpolation and Boltzmann transport (10 atoms, 7 bands, 593 irreducible k-points): 29 s on 4 vCPUs (Intel Xeon).", "Together these used 29 vCPU-minutes."]}}